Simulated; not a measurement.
{"material": "amorphous Si₆₁Al₃₁Sc₈ oxide", "family": "silicate, aluminate and oxynitride glasses", "design": {"Al": 31, "Mg": 0, "Sr": 0, "La": 0, "Y": 0, "Sc": 8, "Ta": 0, "Ti": 0, "nitrogen": 0}, "nominal_atomic_percent": {"Si": 21.75, "Al": 11.05, "Sc": 2.85, "O": 64.35}, "method": "One small cell of this glass, which a learned potential quenched from the melt. r²SCAN in the DFT code relaxed the atoms without spin, in a cell whose volume the potential had set, and HSE06 was run on the result. A gap lies between a cell's highest filled and lowest empty levels at Γ, so tail and defect states count. The formation energy is from the elements' crystals and O₂ and N₂ molecules, with no correction. The quench is many orders of magnitude faster than any real melt's, and the glass has no hydrogen or pores, so a deposited film may be denser or lighter. This composition may crystallise or unmix when it is really melted.", "check_against_measurements": "None of these values has been checked against measurements.", "atoms_in_the_cell": {"Al": 10, "O": 54, "Sc": 2, "Si": 18}, "shows_crystalline_order": false, "formation_energy_ev_per_atom": -2.993, "r2scan_gap_ev": 3.885, "hse06_gap_ev": 5.353, "relaxation": {"converged": true, "steps": 6, "energy_change_ev": -0.12, "largest_force_left_ev_per_angstrom": 0.033}, "structure_from_the_learned_potential": {"cubic_cell_side_angstrom": 10.531, "positions_angstrom": {"Al": [[5.508, 1.317, 6.788], [7.065, 0.663, 1.749], [5.642, 4.217, 5.608], [0.694, 0.733, 8.22], [9.73, 2.247, 2.359], [5.294, 9.104, 0.093], [6.548, 6.271, 9.039], [0.816, 6.457, 7.931], [9.619, 9.036, 6.619], [7.79, 3.738, 7.313]], "O": [[2.634, 4.025, 2.449], [1.392, 2.604, 7.262], [5.295, 0.942, 5.072], [2.778, 8.77, 3.107], [7.164, 5.532, 0.072], [6.277, 8.242, 9.311], [1.292, 6.89, 4.328], [2.069, 0.614, 9.231], [3.866, 1.562, 7.366], [4.965, 3.424, 4.235], [3.365, 1.583, 3.274], [4.504, 0.073, 10.245], [5.944, 8.262, 4.118], [8.66, 0.718, 2.738], [6.314, 7.126, 1.801], [3.933, 8.162, 0.684], [3.099, 3.856, 8.861], [2.329, 10.244, 1.211], [8.886, 9.701, 5.168], [6.215, 2.98, 6.912], [0.389, 10.061, 7.068], [3.666, 7.781, 5.269], [0.98, 1.875, 2.502], [0.723, 7.22, 9.44], [9.347, 3.078, 6.766], [7.489, 4.327, 5.337], [2.495, 6.236, 7.617], [9.292, 3.406, 3.526], [2.987, 2.101, 0.685], [4.967, 5.794, 8.591], [9.32, 5.924, 4.329], [5.847, 8.193, 6.756], [10.425, 7.227, 6.508], [5.919, 1.626, 2.549], [0.078, 4.816, 8.299], [0.675, 4.803, 5.817], [8.087, 3.045, 9.064], [10.258, 5.595, 0.642], [3.481, 6.363, 2.967], [0.164, 9.756, 3.321], [4.936, 4.944, 1.363], [3.774, 4.155, 6.624], [6.228, 9.577, 1.642], [9.879, 1.121, 9.206], [7.782, 5.387, 8.131], [7.353, 4.951, 2.726], [7.594, 0.912, 0.139], [1.257, 7.803, 1.325], [9.343, 2.773, 0.702], [2.439, 5.712, 0.521], [8.283, 8.744, 7.688], [8.257, 8.68, 2.861], [6.29, 0.053, 7.701], [5.453, 5.938, 5.497]], "Sc": [[9.035, 4.721, 9.913], [1.83, 0.074, 3.335]], "Si": [[3.056, 2.892, 7.532], [8.7, 1.842, 9.989], [6.689, 8.374, 2.71], [4.99, 1.891, 3.821], [6.438, 5.548, 1.548], [2.616, 8.629, 1.432], [3.034, 0.635, 10.478], [3.396, 5.283, 1.764], [9.132, 9.842, 3.608], [0.113, 6.215, 5.18], [2.787, 7.356, 4.008], [2.486, 2.485, 2.153], [5.282, 7.503, 5.431], [0.201, 3.786, 7.016], [3.63, 5.199, 8.002], [6.725, 9.056, 7.821], [0.997, 6.52, 0.33], [8.355, 4.613, 3.992]]}}, "structure_relaxed_by_dft": {"cubic_cell_side_angstrom": 10.531, "positions_angstrom": {"Al": [[5.498, 1.311, 6.803], [7.052, 0.666, 1.722], [5.625, 4.219, 5.608], [0.683, 0.686, 8.232], [9.723, 2.261, 2.351], [5.292, 9.093, 0.088], [6.542, 6.259, 9.033], [0.827, 6.471, 7.939], [9.609, 9.045, 6.627], [7.799, 3.725, 7.291]], "O": [[2.622, 4.027, 2.436], [1.399, 2.627, 7.225], [5.29, 0.922, 5.084], [2.797, 8.776, 3.11], [7.142, 5.528, 0.076], [6.272, 8.238, 9.307], [1.277, 6.935, 4.346], [2.063, 0.628, 9.241], [3.843, 1.582, 7.346], [4.986, 3.419, 4.22], [3.349, 1.586, 3.299], [4.499, 0.058, 10.232], [5.971, 8.286, 4.13], [8.646, 0.728, 2.742], [6.316, 7.119, 1.827], [3.934, 8.144, 0.676], [3.058, 3.886, 8.836], [2.327, 10.21, 1.198], [8.854, 9.69, 5.173], [6.21, 2.976, 6.904], [0.41, 10.047, 7.042], [3.682, 7.763, 5.27], [0.982, 1.872, 2.5], [0.736, 7.243, 9.45], [9.366, 3.08, 6.753], [7.493, 4.322, 5.343], [2.504, 6.273, 7.615], [9.309, 3.411, 3.535], [3.006, 2.08, 0.707], [4.969, 5.794, 8.577], [9.312, 5.938, 4.335], [5.86, 8.191, 6.764], [10.409, 7.231, 6.522], [5.902, 1.606, 2.543], [0.087, 4.829, 8.304], [0.679, 4.823, 5.823], [8.102, 3.042, 9.051], [10.27, 5.564, 0.643], [3.453, 6.362, 2.959], [0.167, 9.815, 3.379], [4.933, 4.947, 1.382], [3.805, 4.177, 6.627], [6.227, 9.568, 1.64], [9.852, 1.09, 9.176], [7.797, 5.383, 8.149], [7.355, 4.92, 2.725], [7.582, 0.887, 0.111], [1.268, 7.766, 1.351], [9.328, 2.743, 0.696], [2.449, 5.713, 0.501], [8.291, 8.755, 7.719], [8.278, 8.689, 2.851], [6.295, 0.062, 7.73], [5.502, 5.951, 5.466]], "Sc": [[9.013, 4.724, 9.895], [1.836, 0.07, 3.309]], "Si": [[3.052, 2.922, 7.512], [8.693, 1.831, 9.969], [6.702, 8.379, 2.713], [4.997, 1.88, 3.834], [6.439, 5.538, 1.561], [2.626, 8.603, 1.435], [3.033, 0.634, 10.481], [3.388, 5.282, 1.749], [9.113, 9.862, 3.619], [0.106, 6.221, 5.201], [2.784, 7.362, 4.015], [2.49, 2.482, 2.17], [5.304, 7.509, 5.425], [0.204, 3.801, 7.019], [3.621, 5.215, 7.995], [6.727, 9.061, 7.827], [0.991, 6.508, 0.328], [8.356, 4.611, 4.006]]}}, "run_times": ["a learned potential's quench at 7 K/ps in LAMMPS, 4 melts to a run, 4 runs (401 atoms): 3,998 to 4,111 s each on 4 vCPUs (AMD EPYC).", "a learned potential's quench of 6 small cells in LAMMPS (81 atoms): 232 s on 4 vCPUs (AMD EPYC).", "r²SCAN relaxation, 6 runs (79 to 84 atoms): 29 to 94 s each on 16 vCPUs (AMD EPYC, Intel Xeon).", "r²SCAN single point, 6 runs (79 to 84 atoms): 7 to 27 s each on 16 vCPUs (AMD EPYC, Intel Xeon).", "HSE06 single point, 6 runs (79 to 84 atoms): 23 to 114 s each on 16 vCPUs (AMD EPYC, Intel Xeon)."]}